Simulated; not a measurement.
{"property": "nucleation of a metal on a surface: a small cluster, flat against heaped", "metal": "Pt", "atoms": 3, "substrate": "bare TiC(100)", "series": ["Pt clusters on bare TiC(100), by the number of atoms", "Clusters of 3 atoms on bare TiC(100), by the metal", "Clusters of 3 Pt atoms, by the substrate"], "slab": "The slab was cut from the bulk crystal, with 4 atomic layers. The lowest 2 are held at the bulk's places. Its cell has 104 atoms. ", "method": "Plane-wave PAW DFT, with a dipole correction, a 3×3 k-mesh and 0.15 eV of Gaussian smearing, from which the energies are extrapolated to none. r²SCAN+rVV10 (cutoff 570 eV) chose the structures. RPBE (420 eV) and PBEsol (420 eV) relaxed those again wherever they give a value, with no wider search. All are on r²SCAN+rVV10's lattice. In the DFT code each final energy had a search for lower electronic states with collinear spins, which doesn't try every magnetic order. There is no spin–orbit, zero-point or thermal term, and no vibrations were calculated. The free atom is in each method's lowest state, which needn't be the real atom's.", "search": "The learned potentials PET-MAD-S v1.6.0 and PET-OMat-S v1.0.0 (with D3) and a third one relaxed 370 random, grown and altered starts, and any that split or came within 4.3 Å of its periodic image was dropped. r²SCAN+rVV10 at 450 eV on a 2×2 k-mesh shifted off Γ began to relax 18 of their low structures, and went on with 2, of which 2 had the full settings. A potential also chose some of the relaxations' steps, but every structure here ends on DFT's own forces (at most 0.06 eV/Å, or 0.08 in the other relaxed methods).", "definitions": "A cluster is heaped if an atom sits on top of others, or stands over 1.2 Å above one and clearly further from the slab, so an upright one counts. Any other is called flat, and can be tilted, puckered or even three-dimensional. Either may be a saddle. One under which a bond of the slab has parted counts apart, as reacted. Reactions, alloying and defects weren't searched for. But for their difference, the energies are of the lower of flat and heaped, and a positive binding is a gain.", "known_errors": "This method missed our own marks against measurements. In r²SCAN+rVV10, dimers' binding on metals had a median error of 47% (0.09 eV; always guessing the measured median gives 34%), too strong in 6 of 14, with the right sign in 10 of 11 changes over 0.1 eV. Lone atoms' binding, nearly all on metals, had a median error of 26% (0.53 eV; always guessing the measured median gives 15%), too strong in 21 of 26, with the right sign in 48 of 62 changes over 0.1 eV. Whether the flat cluster of six is the lower gave the observed wetting in 50 of 59 pairs, and wrongly said 'wets' in 9 and 'does not wet' in 0, while guessing that metals alone are wetted gets 50. No nitride, silica or passivated face was among these. A search of twice the effort from another seed, on 25 random pairs of this sort, ended over 0.1 eV lower for 8 of 129 structures and as much higher for 1 (by at most 1.2 eV, or 11% of that one's binding against free atoms). It found 6 forms that the first hadn't, and missed 3. With a denser mesh (and a metal one layer thicker) or a wider sheet, the binding per atom of 12 clusters of four against free atoms moved by at most 0.09 eV (2%). Heaped less flat moved by at most 0.11 eV (10% of its mean size), but for one case whose new search missed the lowest heap, by 2.0 eV.", "doubts": ["Some of these results are doubtful; see the notes after them."], "energies_eV": {"heaped less flat, for the whole cluster (positive if flat is lower)": {"r²SCAN+rVV10": 1.13, "RPBE": 0.69, "PBEsol": 1.1}, "binding per atom, against lone adatoms": {"r²SCAN+rVV10": 0.47, "RPBE": 0.37, "PBEsol": 0.52}, "binding of the last atom, against a lone adatom": {"r²SCAN+rVV10": 0.84, "RPBE": 0.68, "PBEsol": 0.92}, "energy per atom over the bulk metal": {"r²SCAN+rVV10": 0.79, "RPBE": 0.53, "PBEsol": 0.75}, "binding per atom, against free atoms": {"r²SCAN+rVV10": 5.32, "RPBE": 4.3, "PBEsol": 5.66}}, "agreement_on_the_sign": {"heaped less flat, for the whole cluster (positive if flat is lower)": "all 3 methods agree", "binding per atom, against lone adatoms": "all 3 methods agree"}, "structures_in_r²SCAN+rVV10": {"surface_cell_ang": [[11.02, 0.0], [0.0, 11.02]], "flat": {"shape": "a line", "raised_atoms": 0, "distances_between_neighbours_ang": [2.62, 2.62], "each_atom's_nearest_in_the_slab_ang": ["C 1.94", "C 1.93", "C 1.94"], "heights_over_the_clean_slab's_highest_atom_but_H_ang": [1.83, 1.89, 1.83], "largest_move_of_a_slab_atom_but_H_ang": 0.09, "bader_charge_e": -0.99, "atoms'_Hirshfeld_moments_muB": [0.0, 0.0, 0.0], "moment_of_the_cell_muB": 0.0, "work_function_eV": 4.21, "binding_within_the_cluster_lifted_off_and_frozen_eV": 5.44, "binding_of_that_frozen_cluster_to_the_slab_eV": 10.5, "distance_to_its_periodic_image_ang": 7.2, "atoms_from_its_middle_ang": ["Pt -1.45 -2.19 -0.02", "Pt 0.00 0.00 0.04", "Pt 1.45 2.19 -0.02"], "nearest_slab_atoms_ang": ["C 0.00 0.00 -1.89", "C -1.73 -2.59 -1.90", "C 1.73 2.59 -1.90", "Ti -0.49 2.17 -1.93", "Ti 0.49 -2.17 -1.92", "Ti -2.20 -0.39 -1.93", "Ti 2.20 0.39 -1.93", "Ti 1.28 4.70 -1.95", "Ti -1.28 -4.70 -1.95", "Ti -3.85 -2.99 -1.95", "Ti 3.85 2.99 -1.95"]}, "heaped": {"shape": "planar", "raised_atoms": 1, "distances_between_neighbours_ang": [2.48, 2.48, 2.76], "each_atom's_nearest_in_the_slab_ang": ["C 1.93", "C 1.93", "Ti 4.23"], "heights_over_the_clean_slab's_highest_atom_but_H_ang": [1.81, 1.81, 3.87], "largest_move_of_a_slab_atom_but_H_ang": 0.13, "bader_charge_e": -0.95, "atoms'_Hirshfeld_moments_muB": [0.0, 0.0, 0.0], "moment_of_the_cell_muB": 0.0, "work_function_eV": 5.0, "binding_within_the_cluster_lifted_off_and_frozen_eV": 6.99, "binding_of_that_frozen_cluster_to_the_slab_eV": 7.82, "distance_to_its_periodic_image_ang": 8.9, "atoms_from_its_middle_ang": ["Pt -0.77 -1.15 -0.69", "Pt 0.77 1.14 -0.69", "Pt 0.00 0.00 1.37"], "nearest_slab_atoms_ang": ["C 0.88 1.32 -2.61", "C -0.88 -1.32 -2.61", "Ti -1.32 0.88 -2.54", "Ti 1.33 -0.88 -2.54", "Ti -3.00 -1.72 -2.57", "Ti 3.00 1.71 -2.57", "Ti 0.43 3.42 -2.57", "Ti -0.43 -3.43 -2.57"]}}, "lone_adatom": {"binding_against_the_free_atom_eV": {"r²SCAN+rVV10": 4.85, "RPBE": 3.93, "PBEsol": 5.13}, "in_r²SCAN+rVV10": {"each_atom's_nearest_in_the_slab_ang": ["C 1.91"], "heights_over_the_clean_slab's_highest_atom_but_H_ang": [1.81], "largest_move_of_a_slab_atom_but_H_ang": 0.09, "bader_charge_e": -0.41, "atoms'_Hirshfeld_moments_muB": [0.0], "moment_of_the_cell_muB": 0.0, "work_function_eV": 4.26}}, "free_atom's_unpaired_electrons": {"r²SCAN+rVV10": 2.0, "RPBE": 2.0, "PBEsol": 2.0}, "bulk_metal_cohesive_energy_eV": {"r²SCAN+rVV10": 6.11, "RPBE": 4.83, "PBEsol": 6.41}, "clean_slab_in_r²SCAN+rVV10": {"work_function_eV": 4.5}, "other_runs": "Those of the lone adatom, the clean slab and the other references are in this pair's record of two atoms, and each smaller cluster's in its own.", "notes_on_the_results": {"doubts": ["The program questioned the state or energy of the free atom in PBEsol (fractionally_occupied_shell)."]}, "run_times": ["relaxations with a learned potential, and not DFT, 4 runs (107 atoms): 1 to 9 s each on one shared H100.", "search for a cluster's structures on the learned potential PET-MAD-S v1.6.0 (107 atoms): 277 s on 8 vCPUs (Intel Xeon).", "search for a cluster's structures on the learned potential PET-OMat-S v1.0.0 (107 atoms): 618 s on 8 vCPUs (AMD EPYC).", "r²SCAN+rVV10 points of a first look at a cluster, in the DFT code, 10 runs (107 atoms): 70 to 328 s each on 8 vCPUs (AMD EPYC, AMD EPYC 9755, Intel Xeon).", "r²SCAN+rVV10 points of a first look at a cluster (first steps chosen on PET-MAD-S v1.6.0, corrected to them), in the DFT code, 5 runs (107 atoms): 120 to 266 s each on 8 vCPUs (AMD EPYC, AMD EPYC 9755, Intel Xeon).", "r²SCAN+rVV10 points of a first look at a cluster (first steps chosen on PET-OMat-S v1.0.0, corrected to them), in the DFT code, 3 runs (107 atoms): 183 to 326 s each on 8 vCPUs (AMD EPYC 9755, Intel Xeon).", "r²SCAN+rVV10 points that relax a cluster, with the search for lower states (first steps chosen on PET-MAD-S v1.6.0, corrected to them), in the DFT code, 2 runs (107 atoms): 434 to 640 s each on 32 vCPUs (AMD EPYC, Intel Xeon).", "RPBE points that relax a cluster, with the search for lower states (first steps chosen on PET-MAD-S v1.6.0, corrected to them), in the DFT code, 2 runs (107 atoms): 256 to 277 s each on 32 vCPUs (AMD EPYC, Intel Xeon).", "PBEsol points that relax a cluster, with the search for lower states (first steps chosen on PET-MAD-S v1.6.0, corrected to them), in the DFT code, 2 runs (107 atoms): 221 to 470 s each on 32 vCPUs (AMD EPYC, Intel Xeon).", "r²SCAN+rVV10 single points of a cluster lifted off its slab, with the search for lower states, in the DFT code, 2 runs (3 atoms): 261 to 299 s each on 8 vCPUs (AMD EPYC 9755)."]}